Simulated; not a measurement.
{"property": "local vibrational modes of a defect", "host": "zinc-blende InP", "formula": "InP", "defect": "a vacancy of P paired with an interstitial H", "symbol": "v_P–H_i", "charge": "+2", "space_group_of_the_host": "F-43m", "series": ["Local modes of an interstitial H paired with another defect, in zinc-blende InP", "Local modes of v_P–H_i in zinc-blende InP, by charge", "Local modes of v_P–H_i(+2) across hosts"], "method": "Every value is calculated by DFT, and not measured, in the plane-wave PAW program VASP 6.6.1, and is in the meta-GGA r²SCAN unless it's under another method's name. The cell has 64 sites, on the lattice of r²SCAN in our DFT code, with a shifted 2×2×2 k-mesh, a cutoff of 500 eV and the PAW files H_GW, In_d and P_GW. Its charge has a uniform background, and its forces no correction for that. Each run began with a rough one in PBEsol, from neutral atoms, whose mismatch in charge can set off a BRMIX warning there. The form and spin that it starts from were the lowest at this charge in HSE06, in a search of many sites, shapes and spins in our DFT code, on an earlier build, in which this charge is stable for some Fermi levels. That leaves out states whose carrier spreads into the host's bands. Such a search misses a lower form in about 4% of cases. r²SCAN relaxed that start, and moved the light atom (H#1) by ±0.02 Å along three axes. The other force constants began as the perfect supercell's in r²SCAN, with guessed springs for new bonds. Those that a local mode needs were then calculated, by further moves along it, until at least 95% of it lay along calculated moves. That analysis is by our own code. To compare methods, r²SCAN, the screened hybrid HSE06 and the GGAs PBEsol and RPBE were each set to relax the defect in a cell of 64 sites with one k-point, and to move it there along the highest of those modes, up to three (only the highest of a degenerate set), allowing for a small change in their shape. All keep that one lattice. Each method's own would change its values. A stretch's anharmonic levels solve Schrödinger's equation on r²SCAN's curve along that mode alone. That leaves out its coupling to bends, rotation and the neighbours' own motion, which matters most for H between two atoms or in a strong hydrogen bond. There is no dispersion term, spin–orbit coupling, temperature or zero-point expansion of the lattice.", "lab_check": "For modes of H, r²SCAN passed a check against 43 measured lines, mostly stretches, in Si, Ge, III–V and II–VI compounds and oxides. Taking the anharmonic fundamental where one is given, it was 3.3% off on average and 12% at worst, and its changes between defects in one host were 15% off, with the right sign in all 61 that were over 3%. Ten of those stretches have only a harmonic value, which was 5% too high on average. With the same anharmonic shifts, HSE06 was about 4% off (mostly too high), PBEsol 6% (mostly too low) and RPBE 3%. Over both H and heavier atoms, 45 isotope shifts were 4.6% off. Most of the measured lines were read in abstracts, reviews and tables, and no mode in a gap of the host's bands was among them.", "known_error": "No larger cell was tried in this host. In silicon, a cell of this size with this k-mesh mostly gave wavenumbers up to 3% lower than one of 216 sites, and another structure for H beside Pt or Ag. Harder PAW files at 950 eV changed 115 defects' modes by 0.5% on average and 7% at most. Moving every atom changed three defects' by at most 0.2%. A mode near a band's edge can count as local in one cell and not in another, and one can be missed if it's weakly localised, above all in a gap, or if it lies mostly on a displaced neighbour. Under 1,000 cm⁻¹ HSE06's values, which come from its forces, are now and then rough. ", "definitions": "A local mode here lies outside the perfect crystal's phonon bands (over 1% above their top, or in a gap and 2.5% clear of them), and has at least 30% of its kinetic energy on the light atoms and their neighbours. The defect's other atoms may have modes of their own, which are given apart, and only where they were calculated and lie over 2% above the bands. The point group is that of the atoms within about 3 Å of the defect, to 0.05 Å. Modes that it makes degenerate are given as one, at their mean, since the cell's shape and its k-points can split them, and can lower the point group too. Wavenumbers are harmonic unless they're called anharmonic, and are for each element's commonest isotope. Whether a mode shows in infrared absorption or Raman scattering isn't calculated. A light atom's force constants and own wavenumbers are with every other atom held, along its three principal axes, and aren't lines of a spectrum. Its quartiles are those of the wavenumbers among which its kinetic energy along that axis is shared once all atoms move. Inside the host's bands these are rough, since they rest mostly on the perfect crystal's force constants, and are no sharp lines. A small v is a vacancy.", "structure_in_r²SCAN": {"shape": "One H lies between the sites, with 1 In at 1.82 Å. A 4-fold site of P is empty, 0.62 Å from the H.", "point_group": "C3v", "atoms_Å": {"H#1": "0.000 0.000 0.000", "In#2": "-1.050 1.049 1.052"}, "largest_force_left_eV/Å": 0.009}, "electrons_in_r²SCAN": {"net_spin_μB": 0, "least_gap_within_one_spin_at_the_k_point_eV": 1.53, "energies_of_other_net_spins_above_it_unrelaxed_with_64_sites_and_one_k_point_eV": {"2 μB": 1.79}}, "top_of_the_host's_phonon_bands_in_r²SCAN": "341 cm⁻¹, from the force constants of a perfect cell of 216 sites. Those lack the long-range field of the longest longitudinal optical waves, which may lie higher, or in a gap. Without that field a gap among the optical bands can also close, and a mode in it then isn't listed.", "local_modes": [{"r²SCAN_wavenumber_cm⁻¹": 1356, "degeneracy": 1, "lies": "297% above the host's phonon bands", "motion": "It mainly stretches In#2–H#1.", "shares_of_its_kinetic_energy": {"H#1": 0.99}, "moves_for_a_longest_of_1": {"H#1": "0.58 -0.58 -0.58"}, "changes_of_bonds_with_those_moves": {"H#1–In#2": 1.01}, "direction_of_H#1's_move": "0° from a ⟨111⟩ direction", "isotopes_in_r²SCAN": [{"change": "D in place of H at H#1", "wavenumber_cm⁻¹": 963, "shift_cm⁻¹": -393.2, "ratio_of_H's_to_D's": 1.408}], "anharmonic_in_r²SCAN": {"fundamental_cm⁻¹": 1266, "change_from_the_harmonic_%": -6.6, "first_overtone_cm⁻¹": 2440, "fundamental_with_D_cm⁻¹": 918, "ratio_of_H's_to_D's": 1.379, "change_in_In#2–H#1_in_Å_and_energy_in_eV": ["-0.402 1.087", "-0.201 0.191", "0.000 0.000", "0.201 0.100", "0.402 0.293", "0.603 0.494", "0.803 0.673"], "notes": ["Of the terms that are left out, the neighbours' giving way to its mean pull would by itself lower it by roughly 2%."]}, "by_method_with_64_sites_and_one_k_point_cm⁻¹": {"r²SCAN": 1346, "HSE06": 1371, "PBEsol": 1315, "RPBE": 1249}, "methods'_range_as_%_of_their_mean": 9.2}, {"r²SCAN_wavenumber_cm⁻¹": 442, "degeneracy": 2, "split_in_this_cell_into_cm⁻¹": [443, 441], "lies": "30% above the host's phonon bands", "motion": "H#1 moves across its bond to In#2: a bend, or wag.", "shares_of_its_kinetic_energy": {"H#1": 0.9}, "isotopes_in_r²SCAN": [{"change": "D in place of H at H#1", "no_value": "It then mixes with other modes, or no longer counts as local."}], "by_method_with_64_sites_and_one_k_point_cm⁻¹": {"r²SCAN": 444, "HSE06": 445, "PBEsol": 413, "RPBE": 431}, "methods'_range_as_%_of_their_mean": 7.4}], "light_atoms_in_r²SCAN": [{"atom": "H#1", "neighbours_Å": {"In#2": 1.82}, "principal_axes": [{"axis": "-0.58 0.58 0.58", "force_constant_eV/Å²": 6.76, "own_wavenumber_cm⁻¹": 1351, "quartiles_cm⁻¹": [1360, 1360, 1360]}, {"axis": "0.77 0.15 0.62", "force_constant_eV/Å²": 0.68, "own_wavenumber_cm⁻¹": 430, "quartiles_cm⁻¹": [440, 440, 440]}, {"axis": "-0.27 -0.80 0.53", "force_constant_eV/Å²": 0.68, "own_wavenumber_cm⁻¹": 428, "quartiles_cm⁻¹": [440, 440, 440]}], "harmonic_zero_point_energy_saved_by_D_meV": 40}], "bonds_by_method_with_64_sites_and_one_k_point_Å": {"H#1–In#2": {"r²SCAN": 1.823, "HSE06": 1.817, "PBEsol": 1.824, "RPBE": 1.849}}, "host_crystal": {"primitive_cell_Å": ["2.9534 -2.9534 0.0000", "-2.9534 0.0000 -2.9533", "2.9534 2.9534 0.0000"], "supercell_matrices": {"64 sites": [[-2, -4, -2], [-2, 0, 2], [-2, 0, -2]]}}, "run_times": ["r²SCAN relaxation, force constants and local modes, in VASP, in the small cell, on a 2×2×2 k-mesh (64 atoms): 3,369 s on 32 vCPUs (AMD EPYC).", "r²SCAN relaxation and displacements, in VASP, in the small cell (64 atoms): 1,028 s on 16 vCPUs (Intel Xeon).", "HSE06 relaxation and displacements, in VASP, in the small cell (64 atoms): 2,172 s on 32 vCPUs (Intel Xeon).", "PBEsol relaxation and displacements, in VASP, in the small cell (64 atoms): 418 s on 16 vCPUs (Intel Xeon).", "RPBE relaxation and displacements, in VASP, in the small cell (64 atoms): 515 s on 16 vCPUs (Intel Xeon).", "r²SCAN single point at another spin, in VASP, in the small cell (64 atoms): 262 s on 16 vCPUs (Intel Xeon)."]}